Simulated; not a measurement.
{"material": "amorphous As₁₂Ge₆Te₅₀.₈Se₃₁.₂", "family": "chalcogenide glasses", "design": {"Ge": 6, "As": 12, "Sb": 0, "Si": 0, "Ga": 0, "chalcogens": {"Te": 62, "Se": 38}}, "nominal_atomic_percent": {"As": 12, "Ge": 6, "Te": 50.84, "Se": 31.16}, "method": "One small cell of this glass, which a learned potential quenched from the melt. r²SCAN-D3 in the DFT code relaxed the atoms without spin, in a cell whose volume the potential had set, and HSE06 was run on the result. A gap lies between a cell's highest filled and lowest empty levels at Γ. The gap without tail states leaves about four orbitals per hundred atoms out of each band. The formation energy is from the elements' crystals, with no correction. The quench is many orders of magnitude faster than any real melt's, and the glass has no hydrogen or pores, so a deposited film may be denser or lighter. This composition may crystallise or unmix when it is really melted. In tests r²SCAN-D3 lowered the potential's resting cells by 20 to 75 meV/atom, so the potential's structures are approximate.", "check_against_measurements": "None of these values has been checked against measurements.", "atoms_in_the_cell": {"As": 10, "Ge": 5, "Se": 26, "Te": 42}, "shows_crystalline_order": false, "formation_energy_ev_per_atom": 0.046, "r2scan_gap_ev": 0.071, "r2scan_gap_without_tail_states_ev": 1.106, "hse06_gap_ev": 0.13, "hse06_gap_without_tail_states_ev": 1.489, "relaxation": {"converged": true, "steps": 25, "energy_change_ev": -3.259, "largest_force_left_ev_per_angstrom": 0.054}, "structure_from_the_learned_potential": {"cubic_cell_side_angstrom": 14.107, "positions_angstrom": {"As": [[4.364, 1.943, 4.375], [2.326, 9.822, 13.374], [1.541, 2.126, 1.98], [12.532, 13.032, 10.528], [3.335, 5.417, 4.918], [11.379, 0.517, 13.685], [5.139, 1.677, 9.075], [6.874, 13.938, 11.618], [0.813, 5.765, 7.184], [7.273, 8.353, 7.653]], "Ge": [[10.016, 6.16, 8.55], [1.309, 10.761, 2.571], [8.236, 5.757, 5.419], [8.221, 6.992, 10.97], [1.484, 10.102, 9.769]], "Se": [[11.65, 4.566, 9.159], [8.32, 12.486, 10.331], [0.447, 14.055, 11.374], [2.133, 1.109, 4.101], [3.946, 3.456, 6.21], [11.435, 2.942, 1.989], [7.889, 5.343, 9.24], [2.944, 6.828, 6.865], [2.868, 2.507, 9.48], [14.026, 12.002, 4.045], [11.471, 12.458, 12.629], [6.299, 7.094, 5.809], [11.415, 8.668, 1.739], [6.076, 3.029, 10.887], [0.501, 11.016, 0.354], [4.865, 13.703, 10.285], [8.316, 2.111, 4.18], [0.896, 8.005, 12.604], [5.211, 8.399, 8.925], [10.188, 8.008, 10.053], [3.42, 3.694, 1.827], [2.376, 0.382, 0.496], [8.703, 5.761, 3.084], [2.634, 11.301, 11.47], [7.346, 10.64, 6.811], [10.133, 6.888, 6.298]], "Te": [[2.454, 13.316, 7.901], [13.496, 8.019, 7.308], [3.955, 7.796, 2.281], [8.08, 2.124, 0.34], [6.326, 5.023, 2.48], [4.908, 0.836, 0.629], [7.876, 10.093, 3.122], [13.311, 2.158, 11.049], [13.02, 10.5, 9.861], [12.728, 8.427, 4.693], [8.832, 5.865, 13.26], [4.66, 9.745, 4.296], [10.99, 8.664, 13.296], [13.124, 13.566, 2.201], [12.501, 5.265, 1.907], [0.729, 4.939, 4.685], [0.15, 2.33, 7.474], [6.237, 8.692, 11.26], [6.235, 5.087, 13.774], [11.643, 3.122, 7.003], [5.943, 12.565, 13.689], [2.371, 5.686, 0.624], [9.703, 1.975, 12.202], [2.539, 10.627, 7.429], [10.452, 10.964, 2.469], [9.397, 13.946, 1.246], [12.39, 5.443, 13.263], [8.397, 0.228, 8.519], [7.993, 3.322, 6.438], [1.817, 7.541, 10.275], [10.464, 13.436, 6.903], [3.731, 11.774, 2.715], [9.91, 10.74, 6.713], [6.978, 9.024, 0.74], [7.464, 13.781, 4.172], [13.881, 13.729, 7.236], [12.311, 1.521, 3.926], [5.284, 14.024, 5.866], [1.164, 8.267, 3.356], [8.75, 10.37, 13.141], [3.633, 3.303, 11.784], [0.583, 3.832, 12.908]]}}, "structure_relaxed_by_dft": {"cubic_cell_side_angstrom": 14.107, "positions_angstrom": {"As": [[4.267, 1.658, 4.457], [2.586, 10.032, 13.531], [1.483, 1.873, 2.053], [12.832, 12.923, 10.609], [3.07, 5.113, 5.07], [11.719, 0.87, 13.295], [4.841, 2.156, 9.189], [6.809, 0.068, 11.535], [0.638, 5.687, 7.506], [7.334, 8.164, 7.497]], "Ge": [[10.004, 5.888, 8.366], [1.287, 10.838, 2.609], [8.139, 5.68, 5.246], [8.248, 6.814, 10.875], [1.681, 10.034, 9.844]], "Se": [[11.461, 4.082, 8.787], [8.269, 12.559, 10.492], [0.828, 13.785, 11.398], [2.049, 0.789, 4.138], [3.787, 3.162, 6.306], [11.129, 3.17, 2.136], [7.784, 5.307, 9.0], [2.853, 6.512, 7.114], [2.694, 2.94, 9.827], [13.793, 12.098, 3.87], [11.743, 12.646, 12.854], [6.228, 7.059, 5.65], [11.203, 8.827, 2.079], [6.046, 3.356, 10.895], [0.508, 10.862, 0.348], [4.884, 13.927, 10.066], [8.274, 2.163, 3.967], [1.311, 8.079, 12.753], [5.359, 8.328, 8.837], [10.506, 7.365, 10.16], [3.209, 3.677, 2.297], [2.523, 0.363, 0.41], [8.503, 5.645, 2.897], [2.856, 11.332, 11.495], [7.629, 10.446, 6.616], [10.164, 6.668, 6.089]], "Te": [[2.33, 13.326, 7.631], [13.272, 7.874, 7.694], [3.795, 7.88, 2.604], [8.286, 2.435, 14.042], [6.661, 3.929, 2.374], [4.934, 1.247, 0.162], [7.754, 10.494, 3.119], [13.45, 1.774, 11.351], [13.189, 10.354, 10.074], [12.954, 9.454, 5.454], [8.383, 5.528, 13.163], [4.677, 9.971, 4.235], [11.108, 8.706, 13.596], [13.32, 13.726, 1.864], [12.533, 5.295, 1.852], [0.394, 4.928, 4.994], [13.909, 1.951, 6.812], [6.87, 9.094, 10.759], [5.637, 5.68, 14.025], [11.163, 2.655, 6.662], [5.908, 12.839, 13.65], [2.351, 5.629, 0.79], [9.907, 1.984, 11.784], [2.596, 10.633, 7.459], [10.365, 11.207, 2.457], [9.359, 0.329, 1.454], [12.646, 5.338, 13.248], [7.766, 13.789, 8.263], [7.782, 3.293, 6.312], [2.356, 7.563, 10.498], [10.258, 13.452, 7.043], [3.666, 11.93, 2.57], [10.138, 10.534, 7.069], [6.89, 9.332, 0.599], [7.394, 13.681, 3.608], [13.584, 13.375, 7.553], [12.57, 1.7, 3.673], [5.398, 13.828, 5.844], [1.113, 8.403, 3.573], [8.962, 10.39, 13.272], [3.835, 4.139, 11.988], [0.863, 3.756, 13.114]]}}, "run_times": ["a learned potential's quench at 0.5 K/ps in LAMMPS, 4 melts to a run, 4 runs (398 to 401 atoms): 5,544 to 5,718 s each on 4 vCPUs (AMD EPYC).", "a learned potential's quench of 6 small cells in LAMMPS (81 atoms): 272 s on 4 vCPUs (AMD EPYC).", "r²SCAN-D3 relaxation, 6 runs (81 to 83 atoms): 279 to 557 s each on 16 vCPUs (AMD EPYC, Intel Xeon).", "r²SCAN-D3 single point, 6 runs (81 to 83 atoms): 13 to 54 s each on 16 vCPUs (AMD EPYC, Intel Xeon).", "HSE06 single point, 6 runs (81 to 83 atoms): 34 to 136 s each on 16 vCPUs (AMD EPYC, Intel Xeon)."]}